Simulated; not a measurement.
{"property": "segregation of a dopant, solute or vacancy to a planar fault", "host": "W", "host_structure": "bcc", "fault": "coherent twin boundary on (1 1 2)", "guest": "Cu on a site of W", "series": ["Guests on sites of W at the coherent twin boundary on (1 1 2) in bcc W"], "definition": "A segregation energy is that of the cell with the guest at a site, less that with it at the reference, 9.1 Å from the fault's middle. A negative one means that the fault binds the guest. The crystal is mirrored across the boundary.", "method": "r²SCAN, with plane waves and PAW, in a fixed periodic cell of 168 sites, in which the faults lie 18 Å apart and the guest 9.0 Å from its images. The learned potential PET-MAD, which knows no charge, relaxed 15 starts, with the guest or its neighbours pushed off each site. r²SCAN relaxed every atom, from each ideal site, keeping each start's symmetry, with each grain's centre held sideways. The plane waves faded out smoothly about a cutoff of 450 eV, with Gaussian smearing of 0.2 eV, and energies are taken to zero width. It was relaxed on 4×4×1 k-points, and its energy is on 7×7×2. The DFT code's search for lower electronic states ran on each final structure, on the coarser mesh, and included magnetic ones. PBEsol and RPBE repeated the main sites as single points on r²SCAN's structures, at 360 and 360 eV. The structures were scaled by 0.995 for PBEsol and 1.009 for RPBE, which brings the pure host to that functional's own volume. There is no spin–orbit coupling, and no vibration or temperature. Neighbours are listed out to 3.35 Å, or to 1.22 times the nearest one's distance if that is more.", "known_errors": "These segregation energies haven't been checked against measurements. Wider or longer cells, or denser k-meshes, moved the energies of ten substitutional solutes in nonmagnetic elemental metals by 0.005 eV (5%) on average, and at most by 0.02. Larger cells weren't tried in compounds. A search with three times the starts and no symmetry changed one of 13 cases drawn at random, none of them an interstitial, by over 0.01 eV. That was Ni in TiN, by 0.06, which can leave its site in several directions. A metal's expansion is an estimate, corrected by the finer mesh's stress and a guessed stiffness, and can differ by 0.05 Å from its relaxed structure's.", "segregation_energy_on_the_site_nearest_the_fault's_middle_eV": {"r2SCAN": -0.004, "PBEsol": 0.019, "RPBE": 0.017}, "agreement": "A method is within 0.01 of zero, so the sign is unsure. They span 0.023, or 172% of their mean size.", "lowest_site_near_the_fault": {"height_ang": -1.37, "segregation_energy_eV": {"r2SCAN": -0.538, "PBEsol": -0.465, "RPBE": -0.46}}, "sites": [{"height_ang": 0.0, "segregation_energy_eV": {"r2SCAN": -0.004, "PBEsol": 0.019, "RPBE": 0.017}, "r2SCAN": {"without_the_guest": {"neighbours_ang": "2 W at 2.744, 6 W at 2.787, 4 W at 3.190, 2 W at 3.215", "bader_charge_e": 0.02}, "neighbours_ang": "1 W at 2.703, 2 W at 2.747, 5 W at 2.807, 4 W at 3.097, 2 W at 3.254", "move_off_the_site_ang": 0.1, "bader_charge_e": -0.23, "segregation_on_the_coarser_mesh_eV": -0.017}}, {"height_ang": -1.37, "segregation_energy_eV": {"r2SCAN": -0.538, "PBEsol": -0.465, "RPBE": -0.46}, "r2SCAN": {"without_the_guest": {"neighbours_ang": "1 W at 2.721, 2 W at 2.729, 3 W at 2.743, 2 W at 2.788, 1 W at 3.154, 2 W at 3.161, 2 W at 3.190", "bader_charge_e": -0.02}, "neighbours_ang": "1 W at 2.687, 1 W at 2.696, 2 W at 2.706, 1 W at 2.742, 1 W at 2.748, 2 W at 2.807, 1 W at 3.062, 2 W at 3.104, 2 W at 3.178", "move_off_the_site_ang": 0.04, "bader_charge_e": -0.3, "segregation_on_the_coarser_mesh_eV": -0.562}}, {"height_ang": -2.63, "segregation_energy_eV": {"r2SCAN": -0.016}, "r2SCAN": {"without_the_guest": {"neighbours_ang": "2 W at 2.729, 3 W at 2.743, 2 W at 2.752, 1 W at 2.785, 4 W at 3.163, 1 W at 3.172, 1 W at 3.215", "bader_charge_e": 0.0}, "neighbours_ang": "1 W at 2.724, 3 W at 2.744, 2 W at 2.746, 1 W at 2.774, 1 W at 2.782, 2 W at 3.099, 1 W at 3.110, 2 W at 3.138, 1 W at 3.229", "move_off_the_site_ang": 0.03, "bader_charge_e": -0.24, "segregation_on_the_coarser_mesh_eV": -0.044}}, {"height_ang": -7.81, "segregation_energy_eV": {"r2SCAN": 0.017}, "r2SCAN": {"without_the_guest": {"neighbours_ang": "7 W at 2.745, 1 W at 2.749, 6 W at 3.170", "bader_charge_e": 0.0}, "neighbours_ang": "8 W at 2.751, 2 W at 3.125, 4 W at 3.131", "move_off_the_site_ang": 0.0, "bader_charge_e": -0.23, "segregation_on_the_coarser_mesh_eV": 0.017}}, {"height_ang": -9.11, "role": "the reference", "stands_at_eV": 0.0, "r2SCAN": {"without_the_guest": {"neighbours_ang": "8 W at 2.745, 6 W at 3.169", "bader_charge_e": 0.0}, "neighbours_ang": "8 W at 2.752, 2 W at 3.124, 4 W at 3.130", "move_off_the_site_ang": 0.0, "bader_charge_e": -0.23}}], "relaxation_volume_at_the_reference_from_the_cell's_pressure_r2SCAN_ang3": -3.0, "clean_fault_r2SCAN": {"energy_mJ_per_m2": 827, "expansion_along_the_normal_ang": 0.09, "volume_for_each_site_ang3": 16.0}, "perfect_crystal_r2SCAN": {"space_group": "Im-3m (229)", "unstrained_cell_to_which_the_indices_refer": {"a_ang": 3.169, "b_ang": 3.169, "c_ang": 3.169, "alpha": 90.0, "beta": 90.0, "gamma": 90.0}, "bulk_modulus_at_fixed_shape_and_sites_GPa": 319}, "structures_r2SCAN": {"about": "The atoms are those nearest the guest, in Å from it, with z along the fault's normal.", "cell_ang": [[0.0, -8.963, 0.0], [8.233, 4.482, 0.0], [0.0, 0.0, 36.425]], "at_a_height_of_0.0_ang": ["Cu 0.000 0.000 0.000", "W -2.703 0.000 0.000", "W -0.785 0.000 -2.633", "W -0.785 0.000 2.633", "W 1.041 -2.227 -1.352", "W 1.041 -2.227 1.352", "W 1.041 2.227 -1.352", "W 1.041 2.227 1.352", "W 2.809 0.000 0.000", "W -1.691 2.219 -1.346", "W -1.691 2.219 1.346", "W -1.691 -2.219 -1.346", "W -1.691 -2.219 1.346", "W 1.931 0.000 -2.619", "W 1.931 0.000 2.619", "W -3.543 0.000 -2.625", "W -3.543 0.000 2.625", "W 0.094 4.482 0.000", "W 0.129 -2.241 -3.931", "W 0.129 -2.241 3.931", "W 0.129 2.241 -3.931", "W 0.129 2.241 3.931", "W 3.778 -2.237 -1.371", "W 3.778 -2.237 1.371", "W 3.778 2.237 -1.371", "W 3.778 2.237 1.371"], "at_the_reference": ["Cu 0.000 0.000 0.000", "W -0.917 0.000 -2.592", "W 0.917 0.000 2.592", "W 2.752 0.000 0.000", "W -2.752 0.000 0.000", "W -0.917 2.251 1.293", "W 0.917 2.251 -1.293", "W -0.917 -2.251 1.293", "W 0.917 -2.251 -1.293", "W -1.803 0.000 2.552", "W 1.803 0.000 -2.552", "W -1.809 2.213 -1.276", "W 1.809 2.213 1.276", "W -1.809 -2.213 -1.276", "W 1.809 -2.213 1.276", "W -3.654 -2.239 1.293", "W 3.654 2.239 -1.293", "W -3.654 2.239 1.293", "W 3.654 -2.239 -1.293", "W 0.006 2.240 3.878", "W -0.006 2.240 -3.878", "W 0.006 -2.240 3.878", "W -0.006 -2.240 -3.878", "W 3.664 0.000 2.581", "W 0.000 -4.482 0.000", "W -3.664 0.000 -2.581"]}, "run_times": ["r²SCAN relaxation of the perfect crystal, in the DFT code (1 atoms): 11 s on 8 vCPUs (AMD EPYC).", "a search of a boundary's structures on the learned potential PET-MAD (28 atoms): 39 s on 16 vCPUs (Intel Xeon).", "r²SCAN relaxation of a fault, with single points of it and of the perfect crystal, in the DFT code (28 atoms): 978 s on 16 vCPUs (AMD EPYC).", "a search of a guest's sites and forms on the learned potential PET-MAD (168 atoms): 47 s on 16 vCPUs (AMD EPYC 9755).", "r²SCAN runs of the wide cell without a guest, in the DFT code, 2 runs (168 atoms): 224 to 742 s each on 16 vCPUs (AMD EPYC, Intel Xeon).", "r²SCAN relaxation and single point of a guest at one site, in the DFT code, 5 runs (168 atoms): 86 to 108 s each on one H100.", "PBEsol search for the perfect crystal's volume, in the DFT code (1 atoms): 5 s on 8 vCPUs (AMD EPYC).", "PBEsol single points on r²SCAN's structures, in the DFT code, 3 runs (168 atoms): 37 to 44 s each on one H100.", "RPBE search for the perfect crystal's volume, in the DFT code (1 atoms): 5 s on 8 vCPUs (AMD EPYC).", "RPBE single points on r²SCAN's structures, in the DFT code, 3 runs (168 atoms): 34 to 46 s each on one H100."]}